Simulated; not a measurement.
{"formula": "Ba5P8", "space_group": "C2/m", "property": "phonon spectrum", "method": {"name": "harmonic phonons by finite displacements in r²SCAN+rVV10", "program": "Our DFT code for the forces and phonopy 4.13 for the interpolation, with our own scripts for the force constants and sums", "known_error": "In our tests of r²SCAN, 11 of 136 crystals with a measured structure had an imaginary mode, and in 7 crystals whose lowest mode was at 20i to 73i cm⁻¹, VASP's lay within 9 cm⁻¹ of it."}, "notes": ["The LO–TO splitting is from Born charges and ε∞ found by perturbation theory in our DFT code with r²SCAN.", "The optical frequencies at Γ are without the shift of the longitudinal modes.", "The zone's boundary is listed only where a wave doubles the cell.", "A negative frequency is an imaginary one.", "Wavevectors q are in the reciprocal axes of the conventional cell. After ≡ comes the shortest equivalent one."], "caution": "Some of these results are doubtful; see the notes after them.", "values": {"has_imaginary_modes": null, "highest_frequency_cm-1": 452, "optical_frequencies_at_gamma_cm-1": [-7, 58, 70, 74, 76, 80, 84, 84, 84, 97, 100, 112, 117, 122, 146, 165, 165, 184, 184, 194, 200, 206, 207, 208, 239, 240, 244, 256, 259, 294, 327, 372, 415, 418, 420, 422], "highest_longitudinal_frequency_at_gamma_cm-1": 452, "frequencies_at_zone_boundary_cm-1": {"q = (0, 0, 1/2)": [12, 43, 49, 57, 65, 67, 74, 75, 76, 81, 85, 87, 89, 98, 98, 118, 128, 157, 162, 163, 182, 185, 194, 201, 206, 207, 220, 234, 244, 249, 251, 280, 296, 339, 371, 414, 418, 420, 423], "q = (1, 0, 0) ≡ (0, 1, 0)": [12, 46, 48, 51, 57, 60, 66, 71, 75, 81, 87, 89, 98, 103, 103, 130, 134, 152, 166, 168, 185, 187, 190, 193, 206, 206, 214, 235, 239, 240, 255, 259, 298, 329, 372, 417, 427, 436, 444], "q = (1, 0, 1/2) ≡ (0, 1, 1/2)": [16, 49, 55, 58, 59, 68, 68, 71, 73, 80, 81, 96, 97, 100, 108, 124, 126, 145, 166, 173, 184, 186, 187, 199, 202, 209, 214, 233, 246, 246, 246, 272, 292, 331, 371, 428, 430, 431, 433], "q = (1/2, 1/2, 0)": [21, 47, 49, 55, 61, 67, 71, 72, 78, 84, 85, 89, 93, 100, 107, 126, 133, 146, 165, 172, 183, 186, 192, 199, 202, 208, 211, 240, 240, 240, 251, 263, 293, 332, 371, 422, 425, 430, 446], "q = (1/2, 1/2, 1/2)": [22, 46, 47, 53, 59, 60, 64, 70, 75, 77, 84, 90, 98, 102, 105, 128, 133, 150, 167, 174, 184, 184, 185, 202, 202, 210, 211, 231, 241, 249, 250, 265, 298, 328, 371, 424, 424, 436, 440]}, "dispersion_cm-1": {"(ζ, 0, 0)": {"ζ = 0": [0, 0, 0, 28, 58, 72, 74, 76, 80, 84, 84, 84, 97, 100, 112, 117, 133, 165, 165, 165, 184, 184, 199, 200, 206, 207, 208, 240, 244, 244, 256, 263, 294, 328, 371, 415, 418, 420, 449], "ζ = 1/2*": [22, 46, 52, 53, 63, 64, 67, 77, 81, 82, 85, 87, 94, 101, 107, 126, 132, 146, 165, 171, 181, 187, 191, 199, 205, 206, 209, 238, 240, 242, 252, 263, 292, 333, 371, 421, 425, 431, 444], "ζ = 1": [12, 46, 48, 51, 57, 60, 66, 71, 75, 81, 87, 89, 98, 103, 103, 130, 134, 152, 166, 168, 185, 187, 190, 193, 206, 206, 214, 235, 239, 240, 255, 259, 298, 329, 372, 417, 427, 436, 444]}, "(0, ζ, 0)": {"ζ = 0": [-7, 0, 0, 0, 58, 70, 74, 76, 80, 84, 84, 86, 97, 100, 112, 122, 146, 149, 165, 165, 184, 185, 194, 200, 206, 208, 212, 239, 240, 249, 256, 259, 294, 327, 371, 415, 420, 422, 448], "ζ = 1/2*": [5, 27, 33, 52, 59, 61, 68, 75, 77, 80, 82, 86, 99, 101, 106, 126, 143, 149, 165, 167, 184, 186, 194, 196, 204, 206, 214, 237, 240, 242, 257, 259, 296, 328, 372, 416, 425, 427, 447], "ζ = 1": [12, 46, 48, 51, 57, 60, 66, 71, 75, 81, 87, 89, 98, 103, 103, 130, 134, 152, 166, 168, 185, 187, 190, 193, 206, 206, 214, 235, 239, 240, 255, 259, 298, 329, 372, 417, 427, 436, 444]}, "(0, 0, ζ)": {"ζ = 0": [0, 0, 0, 6, 58, 74, 74, 76, 80, 84, 84, 84, 97, 100, 112, 117, 123, 165, 165, 179, 184, 184, 194, 200, 206, 207, 208, 239, 240, 244, 256, 282, 294, 338, 371, 415, 418, 420, 422], "ζ = 1/4*": [8, 26, 33, 45, 56, 71, 74, 76, 78, 82, 82, 85, 96, 99, 107, 121, 122, 163, 164, 166, 183, 185, 194, 201, 206, 207, 216, 236, 241, 247, 254, 281, 295, 339, 371, 415, 418, 420, 423], "ζ = 1/2": [12, 43, 49, 57, 65, 67, 74, 75, 76, 81, 85, 87, 89, 98, 98, 118, 128, 157, 162, 163, 182, 185, 194, 201, 206, 207, 220, 234, 244, 249, 251, 280, 296, 339, 371, 414, 418, 420, 423]}}, "density_of_states": {"bin_width_cm-1": 25, "percent_of_modes": [3, 4, 14, 14, 5, 5, 6, 9, 9, 8, 4, 3, 0, 3, 3, 0, 4, 6, 0], "percent_imaginary": "<0.1"}, "mean_frequency_cm-1": null, "zero_point_energy_meV_per_atom": null, "vibrational_entropy_J_per_K_mol_atoms": null, "isochoric_heat_capacity_J_per_K_mol_atoms": null}, "structure": {"cell": {"a": 7.588, "b": 12.985, "c": 8.203, "beta": 108.06}, "sites": [["Ba", "2a", 0, 0, 0], ["Ba", "4g", 0, 0.3225, 0], ["Ba", "4h", 0, 0.1645, 0.5], ["P", "4i", 0.3016, 0, 0.7364], ["P", "4i", 0.4481, 0, 0.3416], ["P", "8j", 0.216, 0.359, 0.7292]], "relaxed_in": "r²SCAN+rVV10", "starting_structure": "a guess, made by putting other elements into another crystal's structure, and relaxing or resizing it with learned potentials"}, "ground_state": {"method": "r²SCAN+rVV10", "program": "our DFT code", "energy_above_hull_meV_per_atom": 89, "magnetic_order": "none"}, "notes_on_the_results": {"notes": ["The force constants are from frozen waves at 6 distinct wavevectors, on a superlattice that is at least 15 Å across. One more wave was calculated, where the interpolation was imaginary.", "It isn't settled whether any mode is imaginary. The lowest calculated mode is 7i cm⁻¹ at Γ. That mode's stiffness is within the calculation's noise of zero. It has 88% of its kinetic energy on Ba and 12% on P. Ba moves furthest.", "The sums over the modes don't count as values, since they need every mode to be real, which is in doubt. With every imaginary mode taken as a real one of the same size, the sums over the zone give a mean frequency of 183 cm⁻¹, a zero-point energy of 34.0 meV per atom, and at 298 K an entropy of 35.2 and a heat capacity of 22.9 J/(K·mol of atoms). The lowest gap in the spectrum runs from 220 to 231 cm⁻¹.", "The dispersion's lines are in the reciprocal axes of the conventional cell, and run from Γ up to the wave that doubles the primitive cell. A point with * is interpolated, which is least sure for the lowest branches, and can make a real mode imaginary. At ζ = 0 the longitudinal modes have their shift for that direction. Here the interpolation may well make the lowest modes too soft.", "The remaining notes are on the crystal's structure and ground state.", "At its size, the gap in r²SCAN+rVV10 is typically 20 to 40% too narrow, by our tests, and can be under half the real one."]}, "run_times": {"this_property": ["Our DFT code, r²SCAN+rVV10 single point (13 atoms, 4×4×4 k-mesh): 24 s on 4 vCPUs (Intel Xeon).", "Our DFT code, r²SCAN+rVV10 single point, 118 runs: from 5 s (13 atoms, 4×4×4 k-mesh) to 5.0 min (104 atoms, 16 k-points) on 16 vCPUs, summing to 81 min.", "Our DFT code, r²SCAN DFPT permittivity and Born charges with their ground state (13 atoms, 63 k-points, further k-points of its own for the field's response): 1.7 min on 16 vCPUs (Intel Xeon).", "phonopy, phonon spectrum and thermal properties from given force constants (13 atoms): 3 s on 4 vCPUs (AMD EPYC).", "phonopy, phonon density of states from given force constants (13 atoms): 3 s on 4 vCPUs (AMD EPYC).", "phonopy, phonon dispersion from given force constants (13 atoms): 1 s on 4 vCPUs (AMD EPYC).", "Together these used 22 vCPU-hours."]}}